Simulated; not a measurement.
{"series": "Adsorption of compounds of Ga on hydroxylated wurtzite ZnO(10-10), with 3.0 terminal OH, 3.0 bridging OH and 3.0 H₂O per nm²", "what_changes": "the ligands", "about": "These values are gathered from the members' own records, and the series may have further members that aren't given here. A pair of members is compared in the methods that have both. The methods disagree on it if two put it in opposite orders, each by more than any stated margin, and it's otherwise too close to tell if one is within that margin. Signs are counted likewise. A percentage is null where the mean size is within the margin. Agreement between methods doesn't show that they're right.", "quantities": [{"quantity": "adsorption energy, in eV", "methods_and_checks": ["Plane-wave PAW DFT, with one adsorbate in a periodic slab's cell. A learned potential proposed the poses, r²SCAN+rVV10 relaxed the best, and the other functionals took its lowest structure, which they relaxed again on metals and left as it was elsewhere, so another form may be lower in them. Each value is for the lowest structure found in which the adsorbate stays whole, counted from the clean slab and the free adsorbate, and is negative for binding. A member that reacted in every start, or in effect in its lowest structure, is missing. Reactions weren't searched for and no barrier was calculated, so a member with no remark on a lower product may be only metastable too. Members can also differ in their cell, as each one's coverage shows, and unlike surfaces in their slab's thickness and in how fully they're ended."], "members": [{"member": "GaCl3", "note": "0.7 per nm²; Ga bonded to the surface's O at 1.87 Å, hydrogen-bonded, with 1 O–H bond of the slab opened; counted from the monomer, though its vapour can be largely dimers; its class is unchecked against measurements", "r²SCAN+rVV10": -2.13, "rev-vdW-DF2": -1.77, "RPBE-D3": -1.8, "HSE06-D3": -2.15, "ωB97M-V": -2.1}, {"member": "GaMe3", "note": "0.7 per nm²; Ga bonded to the surface's O at 2.03 Å, with 1 O–H bond of the slab opened; its class is unchecked against measurements", "r²SCAN+rVV10": -1.07, "rev-vdW-DF2": -0.81, "RPBE-D3": -0.93, "HSE06-D3": -1.04, "ωB97M-V": -1.02}, {"member": "GaEt3", "note": "0.7 per nm²; Ga bonded to the surface's O at 2.06 Å; its class is unchecked against measurements", "r²SCAN+rVV10": -1.26, "rev-vdW-DF2": -0.9, "RPBE-D3": -1.05, "HSE06-D3": -1.18, "ωB97M-V": -1.25}, {"member": "Ga(NMe2)3", "note": "0.7 per nm²; Ga bonded to the surface's O at 1.94 Å, hydrogen-bonded, with 1 O–H bond of the slab opened; counted from the monomer, though its vapour can be largely dimers; the search also met a lower product of a reaction, at -2.41 eV in r²SCAN+rVV10; its class is unchecked against measurements", "r²SCAN+rVV10": -1.72, "rev-vdW-DF2": -1.4, "RPBE-D3": -1.57, "HSE06-D3": -1.6, "ωB97M-V": -1.59}], "agreement": {"margin": 0.05, "all methods": {"on_each_member's_sign": {"agree": 4, "disagree": 0}, "on_each_pair's_order": {"agree": 6, "disagree": 0}}, "rev-vdW-DF2 against r²SCAN+rVV10": {"on_each_member's_sign": {"agree": 4, "disagree": 0}, "on_each_pair's_order": {"agree": 6, "disagree": 0}, "mean_difference": 0.325, "mean_absolute_difference_as_percent_of_the_mean_size": 21.0, "mean_absolute_difference_in_changes_between_members_as_percent_of_their_mean_size": 9.3}, "RPBE-D3 against r²SCAN+rVV10": {"on_each_member's_sign": {"agree": 4, "disagree": 0}, "on_each_pair's_order": {"agree": 6, "disagree": 0}, "mean_difference": 0.207, "mean_absolute_difference_as_percent_of_the_mean_size": 13.4, "mean_absolute_difference_in_changes_between_members_as_percent_of_their_mean_size": 17.3}, "HSE06-D3 against r²SCAN+rVV10": {"on_each_member's_sign": {"agree": 4, "disagree": 0}, "on_each_pair's_order": {"agree": 6, "disagree": 0}, "mean_difference": 0.0525, "mean_absolute_difference_as_percent_of_the_mean_size": 4.0, "mean_absolute_difference_in_changes_between_members_as_percent_of_their_mean_size": 12.9}, "ωB97M-V against r²SCAN+rVV10": {"on_each_member's_sign": {"agree": 4, "disagree": 0}, "on_each_pair's_order": {"agree": 6, "disagree": 0}, "mean_difference": 0.055, "mean_absolute_difference_as_percent_of_the_mean_size": 3.6, "mean_absolute_difference_in_changes_between_members_as_percent_of_their_mean_size": 10.4}}}]}